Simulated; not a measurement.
{"film": "amorphous Ga–Zn oxide (Ga:Zn = 1:5)", "defect": "one added F", "series": "Added F atoms in amorphous Ga–Zn oxide (Ga:Zn = 1:5), from site to site", "method": "Plane-wave PAW DFT in our DFT code, at the one k-point (¼, ¼, ¼) and at the film's own fixed lattice. r²SCAN found the structures, with the middle of a smooth cutoff at 330 eV in the searches and then at 540 eV. HSE06, DD-PBE0 and HISS are single points at those structures, at 510 eV. DD-PBE0 has 1/ε∞ = 0.288 of exact exchange, by the film's calculated ε∞, and HISS is a double range-separated hybrid. An even number of electrons was relaxed without spin, and then tested for a lower magnetic state in r²SCAN, but not in the hybrids. \"HSE06, relaxed\" is no single point, but has each structure converged again in HSE06. At each charge DFT relaxed starting structures about the site. Where a first round of those gave a form of the wanted sort, with an even number of electrons, a learned potential proposed more. The lowest form of that sort was taken, which needn't be the lowest in the cell. Where hops were searched, it then settled, step by step, into any lower minimum that it reaches with its charge kept, either over less than 0.2 eV or, if that minimum is no hop away, by a way no higher than its lowest hop. The film wasn't annealed about it. Only the ion F⁻ was searched, between the film's atoms or in the place of an O that it pushes out. The first starts lay within about 3.5 Å of the chosen O, and were followed wherever they relaxed to. A hop moves the defect by over 1.5 Å, or changes which anions are bonded to each other. It keeps its charge all the way, and in r²SCAN has a barrier back of at least 0.15 eV. Ways on which the charge leaves for a band weren't aimed at, and don't count. A move of under 2.5 Å counts only if the ion both loses a metal and gains one. Changing places with an O was hardly searched. A hop may only cross the void that it's in, and leaving that can take several times as much, so the lowest doesn't show how mobile it is. A hop's barrier is r²SCAN's highest saddle over the start, with no zero-point energy or correction for images. Where it has several, those within 0.1 eV of that one were tested too, and some lower ones, as where its prefactor is large. Its rate adds the waiting time over any of them that lengthens the wait by a quarter or more in some method. An untested one may still be the slowest. A rate is along that one way, and counts no time in any minimum but the start. A hop's end may fall further. A single hop may be undone, so these aren't the activation energies of diffusion. Climbing-image nudged elastic bands (NEBs) ran towards the likeliest neighbouring minima. A saddle was sought at each hump, and any that converged was relaxed down both sides, until saddles, or NEBs with no hump, joined the two ends, or a few rounds had run. The lowest hops found are given, with each sort of end in turn. Rates are from harmonic transition-state theory with quantum modes and no thermal expansion, times Skodje and Truhlar's tunnelling factor for a parabolic barrier. A prefactor is one saddle's rate divided by exp(−barrier/kT), so it includes the zero-point energy, which the barrier leaves out. Every method's rate has r²SCAN's prefactor, in which any other mode within 15 cm⁻¹ of zero counts as 15. The modes are the whole cell's, at the lower cutoff. Structures and charges are r²SCAN's. A way that was still unjoined after a few rounds of NEBs was dropped, unless those put it under every joined hop, in which case more were run. In, Ga and Zn count as bonded to O, F or N within 2.65, 2.35 and 2.5 Å, and to Cl within 0.35 more. Two anions are bonded within 2.1 Å, or 2.3 with Cl. A metal's count of O leaves out an added O₂. Its bond to O is broken or made if it passes that length by 0.15 Å on both sides.", "film's_making": "The film is modelled by 7 cubic, periodic and stoichiometric cells of 150 atoms, with no surface and no hydrogen of their own. A learned potential cooled each from a melt, at 30 K/ps from 1,900 to 700 K, at no pressure. Most compositions were cooled more slowly, but those like this one then tend to crystallise. 1 more of this film's cells was dropped for beginning to crystallise. r²SCAN relaxed the cells to zero pressure, though a cube keeps a shear stress of about 1 GPa, and aged them: it put a vacancy (neutral, and +2) or a proton at each O, or a hydride beside each metal atom, relaxed, undid that and relaxed again, and kept any form that was over 0.04 eV lower with no O–O or metal–metal bond. A wider search can still find lower ones. A sputtered or ALD film isn't made so, and its structure may differ.", "known_errors": "At 14 sites of seven such defects in two compositions, r²SCAN's search was repeated with about twice the starts and paths. Two, of F and Cl in an O's place, found lower starts and hadn't ended. Of the others' 14 lowest barriers, eight stayed within 0.05 eV, and six fell, by 3 to 23%, so a lower hop is often missed. Converged again in cells four times as large, in r²SCAN at the lower cutoff, 13 barriers moved by 0.06 eV (root mean square; 4% of their mean), and one of them by about 20%. Another, which moves 26 atoms, didn't converge there. At the same structures, 94 r²SCAN barriers, none of them O₂'s, differed in VASP by 0.05 eV (root mean square; 4% of their mean), and the oxide ion's by 9%. Against the RPA at the same structures, 131 barriers of F, Cl, N₂ and the oxide ion differed by 8% in r²SCAN, 4% in HSE06, 5% in DD-PBE0 and 14% in HISS (root mean squares, over their mean of 1.3 eV). These defects' prefactors weren't tested, and nor was the harmonic approximation.", "lab_check": "We know of no measured barrier or rate that is surely this defect's, so these values are unchecked.", "cell": {"atoms": "Ga12 Zn60 O78", "side_Å": 12.43, "film's_density_g/cm³": 5.27}, "site": "cell 2, site 108, an O that was chosen at random, apart from its cell's others", "charges": [{"charge": "−1", "start": {"it_is": "a fluoride ion", "its_anions": [{"atom": "F", "its_metals_(and_how_many_O_each_has)": "Zn at 1.95 Å (3 O), Zn at 2.04 Å (3 O), Zn at 2.12 Å (3 O)", "Bader_charge_e": -0.8}]}, "search": "21 relaxations at neighbouring places, 28 NEBs and 27 saddles, some of which may be the same", "hops": [{"hop": "F moves to another place", "its_move_Å": 4.27, "its_metals": {"kept": "none", "lost": "Zn3", "gained": "Zn2"}, "saddles_on_the_way": 3, "film's_change": {"furthest_move": "F by 4.27 Å", "move_over_0.5_Å": "1 F, 2 Zn and 1 O", "bonds_broken": "2 Zn–O", "bonds_made": "1 Zn–O"}, "saddle": {"its_unstable_mode_moves_most": "F", "its_anions": [{"atom": "F", "its_metals_(and_how_many_O_each_has)": "Ga at 1.86 Å (4 O), Zn at 2.42 Å (4 O)", "Bader_charge_e": -0.8}], "atoms_within_3.5_Å_of_the_moving_F_xyz": "F 0.00 0.00 0.00; Ga -1.13 1.29 0.73; Zn 0.54 -0.98 -2.15; O 1.12 -2.21 -0.55; O 0.05 2.53 -0.25; O -1.37 0.35 2.30; O 0.60 0.91 -2.73; Zn 1.94 2.33 0.30; O -2.79 1.33 -0.26; Zn 2.76 -1.46 -0.34; O -2.56 -1.60 -0.99; Zn 0.51 -2.91 1.33; Zn 0.08 -0.50 3.23; Ga 0.11 2.53 -2.12", "imaginary_wavenumber_cm⁻¹": 82}, "end": {"it_is": "a fluoride ion", "its_anions": [{"atom": "F", "its_metals_(and_how_many_O_each_has)": "Zn at 1.98 Å (3 O), Zn at 2.00 Å (3 O)", "Bader_charge_e": -0.79}]}, "end_over_the_start_eV": {"r²SCAN": 0.95, "HSE06": 1.04, "DD-PBE0": 1.06, "HISS": 1.1, "HSE06, relaxed": 1.04}, "barrier_eV": {"r²SCAN": 1.17, "HSE06": 1.24, "DD-PBE0": 1.28, "HISS": 1.39, "HSE06, relaxed": 1.24}, "barrier's_range_across_methods": {"eV": 0.22, "percent_of_their_mean": 17}, "zero-point_change_eV": -0.05, "other_saddles_that_slow_it": [{"over_r²SCAN's_highest_eV": {"r²SCAN": -0.01, "HSE06": 0.04, "DD-PBE0": 0.06, "HISS": 0.09}, "imaginary_wavenumber_cm⁻¹": 74, "zero-point_change_eV": -0.08, "prefactor_THz": {"100 °C": 260.0, "250 °C": 210.0, "400 °C": 190.0}}], "rates": {"100 °C": {"prefactor_THz": 97.0, "log10_of_the_rate_per_second": {"r²SCAN": -1.9, "HSE06": -3.1, "DD-PBE0": -3.8, "HISS": -5.7, "HSE06, relaxed": -3.1}, "range_in_decades": 3.8}, "250 °C": {"prefactor_THz": 85.0, "log10_of_the_rate_per_second": {"r²SCAN": 2.6, "HSE06": 1.7, "DD-PBE0": 1.2, "HISS": -0.1, "HSE06, relaxed": 1.7}, "range_in_decades": 2.6}, "400 °C": {"prefactor_THz": 80.0, "log10_of_the_rate_per_second": {"r²SCAN": 5.0, "HSE06": 4.3, "DD-PBE0": 4.0, "HISS": 3.0, "HSE06, relaxed": 4.4}, "range_in_decades": 2.0}}, "notes": ["Its rates count the other saddle given too, while the barrier and the prefactor beside them are those of r²SCAN's highest alone. A height over it is from single points at both saddles, as the search left them, with spin tested only at a narrow gap. Relaxed HSE06 takes HSE06's."]}, {"hop": "F moves to another place", "its_move_Å": 3.47, "its_metals": {"kept": "Zn", "lost": "Zn2", "gained": "Zn"}, "saddles_on_the_way": 4, "film's_change": {"furthest_move": "F by 3.47 Å", "move_over_0.5_Å": "1 F, 1 Zn and 1 O", "bonds_broken": "1 Zn–O", "bonds_made": "2 Zn–O"}, "saddle": {"its_unstable_mode_moves_most": "F", "its_anions": [{"atom": "F", "its_metals_(and_how_many_O_each_has)": "Zn at 1.98 Å (3 O), Zn at 2.00 Å (3 O), Zn at 2.34 Å (3 O)", "Bader_charge_e": -0.8}], "atoms_within_3.5_Å_of_the_moving_F_xyz": "F 0.00 0.00 0.00; Zn -1.27 -1.47 -0.34; Zn -1.46 1.20 0.66; Zn 1.71 1.60 -0.04; O 2.25 0.02 -1.01; O 0.00 2.47 0.20; O -2.18 -0.58 1.18; Zn 0.98 0.27 -2.40; O 0.32 -2.58 -0.33; Zn 2.22 -1.75 -0.19; O -0.71 -0.01 -2.94", "imaginary_wavenumber_cm⁻¹": 104}, "end": {"it_is": "a fluoride ion", "its_anions": [{"atom": "F", "its_metals_(and_how_many_O_each_has)": "Zn at 2.01 Å (3 O), Zn at 2.13 Å (4 O)", "Bader_charge_e": -0.79}]}, "end_over_the_start_eV": {"r²SCAN": 0.62, "HSE06": 0.68, "DD-PBE0": 0.72, "HISS": 0.81, "HSE06, relaxed": 0.68}, "barrier_eV": {"r²SCAN": 1.26, "HSE06": 1.36, "DD-PBE0": 1.37, "HISS": 1.38, "HSE06, relaxed": 1.36}, "barrier's_range_across_methods": {"eV": 0.12, "percent_of_their_mean": 9}, "zero-point_change_eV": 0.01, "rates": {"100 °C": {"prefactor_THz": 5.5, "log10_of_the_rate_per_second": {"r²SCAN": -4.3, "HSE06": -5.6, "DD-PBE0": -5.7, "HISS": -5.9, "HSE06, relaxed": -5.6}, "range_in_decades": 1.6}, "250 °C": {"prefactor_THz": 6.1, "log10_of_the_rate_per_second": {"r²SCAN": 0.6, "HSE06": -0.3, "DD-PBE0": -0.4, "HISS": -0.5, "HSE06, relaxed": -0.3}, "range_in_decades": 1.1}, "400 °C": {"prefactor_THz": 6.4, "log10_of_the_rate_per_second": {"r²SCAN": 3.4, "HSE06": 2.6, "DD-PBE0": 2.6, "HISS": 2.5, "HSE06, relaxed": 2.6}, "range_in_decades": 0.9}}}], "barriers_of_the_other_hops_that_were_found,_in_r²SCAN_at_the_lower_cutoff_eV": [2.15, 2.22, 2.25]}], "note_on_the_runs": "A run of rough relaxations has up to four, with the time of all and the steps of the longest.", "run_times": ["rough r²SCAN relaxations of a search, in our DFT code, 6 runs (151 atoms): 295 to 1,223 s each on 4 vCPUs (AMD EPYC, Intel Xeon).", "rough r²SCAN bands, with their saddles and descents, in our DFT code, 28 runs (151 atoms): 233 to 2,353 s each on 4 vCPUs (AMD EPYC, AMD EPYC 9755, Intel Xeon).", "r²SCAN saddle search and single point, in our DFT code, 2 runs (151 atoms): 151 to 292 s each on 8 vCPUs (AMD EPYC, AMD EPYC 9755).", "single points in HSE06, DD-PBE0, HISS, with the search for lower states, in our DFT code, 4 runs (151 atoms): 35 to 50 s each on one H100.", "HSE06 saddle search and single point, in our DFT code, 2 runs (151 atoms): 23 to 32 s each on one H100.", "r²SCAN relaxation and single point, in our DFT code, 2 runs (151 atoms): 143 to 185 s each on 8 vCPUs (AMD EPYC, AMD EPYC 9755).", "HSE06 relaxation and single point, in our DFT code, 2 runs (151 atoms): 20 to 25 s each on one H100.", "the whole cell's rough r²SCAN force constants, by finite differences, in our DFT code, 4 runs (151 atoms): 147 to 158 s each on one H100.", "single points in r²SCAN, HSE06, DD-PBE0, HISS, with the search for lower states, in our DFT code, 2 runs (151 atoms): 37 s each on one H100."]}